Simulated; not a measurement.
{"material": "R-3m SrSn₂As₂(0001) on Pnnm CaCl₂(010)", "family": "metals on semiconductors and insulators", "design": {"substrate": "CaCl2", "film": "SrSn2As2", "fit": 1}, "method": "One abrupt interface between two stoichiometric slabs in vacuum, at 0 K, with the film strained to the substrate. Indices are on the axes of each space group's standard setting. Each crystal was relaxed beforehand in r²SCAN+rVV10 in VASP. The learned potential PET-MAD ranked its faces and endings, and with D3 chose the arrangement, and but for magnetic metals and some other magnets set the film's thinning and inner displacements and each slab's far face, which DFT holds as they are. r²SCAN+rVV10 in our DFT code (PAW, 480 eV, dipole correction) relaxed up to 6 Å on each side of the interface, and the same atoms of each slab alone, for up to three pairs of endings. The values are those of the pair with the highest work of separation less the cost of its two cuts, which is the potential's less what the bare slabs gain in DFT. Band edges are those of the unstrained bulk crystals in HSE06, plus any spin–orbit shift from r²SCAN in VASP, lined up by the atoms' potentials in each slab's middle, and followed to the interface along any field there.", "check_against_measurements": {"summary": "The barriers were compared with published measurements on 249 pairs, whatever face was measured and with a pair's two barriers related by its measured gap, and were 0.45 eV off for electrons and 0.53 for holes (root mean square), with the largest misses on wide gaps. Their differences between two substrates under one metal beat predicting none, though for electrons only narrowly without the gaps of over 5 eV, but those between two metals on one substrate didn't: they were 0.44 eV off against 0.38, though 70% of those measured at 0.2 eV or more had the right sign. The works were compared with those of 62 pairs, mostly from liquid drops on ceramics or glass and then raised by 28% (the median by which the solid metals' calculated surface energies exceed their liquids' measured surface tensions), and were 0.76 J/m² too high on average, most of all on nitrides, SiC and diamond, and their differences were worse than predicting none (1.04 against 0.54 J/m²). The dipole is unchecked. Where two metals' barriers were calculated to differ by 0.65 eV or more, the measured difference was typically a third of that, so a ranking of metals is the calculation's, and may not hold in real contacts. The 25 electron barriers that were calculated at 0.6 eV or less, with 1.5 eV or more for holes, were 0.5 eV too low on average. About a fifth of the library was added after this comparison: most of its magnets, ordered alloys and semimetals, every crystal of over 24 atoms, and those with Pr, Nd or a noble gas. Eleven electron barriers with those metals, seven of them Cr's, were then 0.77 eV off, or 0.43 without Cr on BN, which was 2.2 eV too low. Three more were stopped unfinished.", "properties": {"electron barrier": {"bar": "missed, with an error in a change of substrate of 0.63 eV, against a bar of 0.40 and 1.31 for predicting no change", "least_change_taken_as_resolved": "0.65 eV"}, "hole barrier": {"bar": "missed, with an error in a change of substrate of 0.80 eV, against a bar of 0.40 and 1.71 for predicting no change", "least_change_taken_as_resolved": "0.8 eV"}}, "failed": {"a barrier's change between two metals on one substrate": "an error of 0.44 eV, against a bar of 0.40 and 0.38 for predicting no change", "work of separation": "an error in a change of 1.04 J/m², against a bar of 0.45 and 0.54 for predicting no change"}}, "known_limit": "Against measurements of liquid metals on crystals with a gap, this method's works of separation did worse than predicting no change. They are those of ideal, clean faces, and can be many times the measured ones, above all on diamond, SiC and nitrides.", "warnings": ["Nothing tests how far the two crystals would react in time, or whether this interface could be grown. Other faces, endings or oxygen contents can give very different values."], "caution": "Some of these results are doubtful; see the notes after them.", "substrate": {"formula": "CaCl2", "space_group": "Pnnm", "lattice_lengths_A": [6.204, 6.471, 4.142], "face": "(010)", "cells_in_the_ending": 1, "outer_planes_before_relaxing": "Cl, Ca at 1.1 Å, Cl at 2.2 Å", "on_the_relaxed_bare_face": "each element's outermost atom lies at a depth of 0.0 Å for Cl and 1.3 Å for Ca", "hse06_gap_eV": 7.04, "r2scan_rvv10_gap_without_spin_orbit_coupling_eV": 6.0, "spin_orbit_coupling_included": false, "bare_ionisation_energy_eV": 8.97, "bare_electron_affinity_eV": 1.93}, "film": {"formula": "SrSn2As2", "space_group": "R-3m", "lattice_lengths_A": [4.23, 4.23, 26.685], "face": "(0001)", "cells_in_the_ending": 1, "outer_planes_before_relaxing": "Sn, As at 1.4 Å", "on_the_relaxed_bare_face": "each element's outermost atom lies at a depth of 0.0 Å for Sn, 1.4 Å for As and 3.4 Å for Sr", "note": "The lattice lengths are the unstrained crystal's, and the bare levels the strained film's.", "bare_work_function_eV": 3.87}, "fit": "10 cells of SrSn₂As₂(0001) on 6 of CaCl₂(010), with [10-10] along [101], in 154.2 Å² and 208 atoms; the film is strained by +3.1% and −3.5% in the plane and +0.5% along its normal", "values": {"electron_barrier_eV": 2.27, "hole_barrier_eV": 4.78, "work_of_separation_J_per_m2": 0.15, "shortest_distance_across_A": 3.36, "interface_dipole_eV": -0.33}, "standard_errors": {"electron_barrier_eV": 0.06, "hole_barrier_eV": 0.06, "interface_dipole_eV": 0.06}, "definitions": {"electron_barrier_eV": "The substrate's conduction edge less the Fermi level.", "hole_barrier_eV": "The Fermi level less the substrate's valence edge.", "work_of_separation_J_per_m2": "The energy to part the interface into two relaxed slabs, with the film still strained.", "shortest_distance_across_A": "The shortest distance between an atom of the substrate and one of the film.", "interface_dipole_eV": "How far joining raises the film's levels against the substrate's, from where a common vacuum level puts them.", "standard_errors": "Rough allowances for tied endings, a field in a slab, charge in r²SCAN's bands or a semimetal's gap on the k-mesh. They aren't statistical, and leave out the method's own error."}, "search": ["the learned potential PET-MAD, with D3's dispersion, relaxed 32 placings, and has a work of separation of 0.18 J/m² for this one", "CaCl₂ ends, before relaxing and in one cell of its face, in Cl, Ca at 1.1 Å, Cl at 2.2 Å", "SrSn₂As₂ ends, before relaxing and in one cell of its face, in Sn, As at 1.4 Å"], "other_endings": [], "bonding": "shortest distance across 3.36 Å (Sn–Cl, the film's atom first); contacts within 1.17 times their covalent radii and 0.7 Å of both atoms' shortest: none", "structure": {"cell_A": [[4.142, 6.204, 0.0], [-16.57, 12.407, 0.0], [0.0, 0.0, 50.4]], "symbols": "Cl Ca Cl Cl Ca Cl Cl Ca Cl Cl Ca Cl Cl Ca Cl Cl Ca Cl Cl Ca Cl Cl Ca Cl Cl Ca Cl Cl Ca Cl Cl Ca Cl Cl Ca Cl Cl Ca Cl Cl Ca Cl Cl Ca Cl Cl Ca Cl Cl Ca Cl Cl Ca Cl Cl Ca Cl Cl Ca Cl Cl Ca Cl Cl Ca Cl Cl Ca Cl Cl Ca Cl Cl Ca Cl Cl Ca Cl Cl Ca Cl Cl Ca Cl Cl Ca Cl Cl Ca Cl Cl Ca Cl Cl Ca Cl Cl Ca Cl Cl Ca Cl Cl Ca Cl Cl Ca Cl Sn As Sr As Sn Sn As Sr As Sn Sn As Sr As Sn Sn As Sr As Sn Sn As Sr As Sn Sn As Sr As Sn Sn As Sr As Sn Sn As Sr As Sn Sn As Sr As Sn Sn As Sr As Sn Sn As Sr As Sn Sn As Sr As Sn Sn As Sr As Sn Sn As Sr As Sn Sn As Sr As Sn Sn As Sr As Sn Sn As Sr As Sn Sn As Sr As Sn Sn As Sr As Sn Sn As Sr As Sn", "substrate_atoms": 108, "positions_from_the_learned_potential_A": [[-12.42, 16.6, 6.71], [-10.35, 15.55, 8.0], [-12.42, 13.95, 8.95], [-14.5, 10.91, 10.2], [-12.43, 12.41, 11.19], [-10.36, 13.83, 12.26], [-12.43, 16.93, 13.34], [-10.36, 15.51, 14.42], [-12.43, 14.09, 15.5], [-14.5, 10.98, 16.57], [-12.43, 12.41, 17.65], [-10.36, 13.83, 18.73], [-12.43, 16.93, 19.81], [-10.35, 15.51, 20.87], [-12.4, 13.95, 21.77], [-10.34, 16.96, 23.24], [-12.39, 12.44, 23.96], [-10.31, 13.62, 25.14], [-8.28, 10.4, 6.71], [-6.21, 9.35, 8.0], [-8.28, 7.75, 8.95], [-6.21, 10.91, 10.2], [-8.28, 6.2, 11.19], [-6.21, 7.63, 12.26], [-8.28, 10.73, 13.34], [-6.21, 9.31, 14.42], [-8.28, 7.88, 15.5], [-6.21, 10.98, 16.57], [-4.14, 12.41, 17.65], [-6.21, 7.63, 18.73], [-8.28, 10.73, 19.81], [-6.22, 9.32, 20.84], [-8.28, 7.79, 21.82], [-6.17, 10.74, 23.21], [-8.31, 6.28, 24.0], [-6.23, 7.39, 25.26], [-12.42, 10.4, 6.71], [-10.35, 9.35, 8.0], [-8.28, 13.95, 8.95], [-10.35, 10.91, 10.2], [-8.28, 12.41, 11.19], [-6.21, 13.83, 12.26], [-12.43, 10.73, 13.34], [-10.36, 9.31, 14.42], [-8.28, 14.09, 15.5], [-10.36, 10.98, 16.57], [-8.28, 12.41, 17.65], [-6.21, 13.83, 18.73], [-12.43, 10.73, 19.81], [-10.37, 9.28, 20.86], [-8.3, 13.95, 21.83], [-10.36, 10.74, 23.18], [-8.28, 12.35, 24.0], [-6.29, 13.71, 25.06], [-4.14, 10.4, 6.71], [-2.07, 9.35, 8.0], [-4.14, 7.75, 8.95], [-6.21, 4.71, 10.2], [-4.14, 6.2, 11.19], [-2.07, 7.63, 12.26], [-4.14, 10.73, 13.34], [-2.07, 9.31, 14.42], [-4.14, 7.88, 15.5], [-6.21, 4.78, 16.57], [-4.14, 6.2, 17.65], [-2.07, 7.63, 18.73], [-4.14, 10.73, 19.81], [-2.07, 9.29, 20.86], [-4.17, 7.76, 21.76], [-2.11, 10.88, 23.08], [-4.17, 6.26, 23.95], [-2.07, 7.63, 24.81], [0.0, 4.19, 6.71], [2.07, 3.15, 8.0], [0.0, 1.54, 8.95], [2.07, 4.71, 10.2], [-16.57, 12.41, 11.19], [-14.5, 13.83, 12.26], [-0.0, 4.52, 13.34], [2.07, 3.1, 14.42], [-0.0, 1.68, 15.5], [2.07, 4.78, 16.57], [0.0, 0.0, 17.65], [-14.5, 13.83, 18.73], [-0.0, 4.52, 19.81], [-14.49, 15.49, 20.86], [-0.0, 1.6, 21.89], [2.15, 4.64, 23.07], [-16.5, 12.46, 24.08], [-14.39, 13.82, 25.03], [-4.14, 4.19, 6.71], [-2.07, 3.15, 8.0], [0.0, 7.75, 8.95], [-2.07, 4.71, 10.2], [0.0, 6.2, 11.19], [2.07, 7.63, 12.26], [-4.14, 4.52, 13.34], [-2.07, 3.1, 14.42], [0.0, 7.88, 15.5], [-2.07, 4.78, 16.57], [0.0, 6.2, 17.65], [2.07, 7.63, 18.73], [-4.14, 4.52, 19.81], [-2.06, 3.1, 20.86], [0.02, 7.76, 21.77], [-2.11, 4.5, 23.25], [-0.0, 6.18, 23.91], [2.04, 7.21, 25.28], [-2.6, 2.61, 43.69], [0.18, 6.74, 42.3], [-0.75, 9.01, 40.37], [-2.49, 2.6, 38.39], [-3.46, 4.88, 37.02], [-0.68, 9.02, 34.77], [-2.47, 2.61, 33.41], [0.35, 6.76, 31.48], [-0.59, 9.03, 29.57], [-2.36, 2.7, 28.17], [-5.92, 5.09, 43.69], [-3.14, 9.22, 42.3], [-4.06, 11.49, 40.37], [-5.81, 5.08, 38.39], [-6.77, 7.36, 37.02], [-3.99, 11.5, 34.77], [-5.78, 5.09, 33.41], [-2.99, 9.22, 31.44], [-3.86, 11.51, 29.52], [-5.65, 5.06, 28.12], [-2.19, 6.95, 43.69], [-3.55, 4.88, 42.3], [-4.47, 7.15, 40.37], [-2.08, 6.95, 38.39], [-3.05, 9.22, 37.02], [-4.41, 7.15, 34.77], [-2.06, 6.95, 33.41], [-3.41, 4.9, 31.45], [-4.32, 7.17, 29.45], [-1.86, 6.92, 28.19], [-9.23, 7.57, 43.69], [-6.45, 11.7, 42.3], [-7.37, 13.98, 40.37], [-9.12, 7.57, 38.39], [-10.09, 9.84, 37.02], [-7.31, 13.98, 34.77], [-9.1, 7.57, 33.41], [-6.29, 11.73, 31.41], [-7.22, 13.99, 29.36], [-8.9, 7.57, 28.09], [-5.5, 9.43, 43.69], [-6.87, 7.36, 42.3], [-7.79, 9.63, 40.37], [-5.39, 9.43, 38.39], [-6.36, 11.7, 37.02], [-7.72, 9.64, 34.77], [-5.37, 9.43, 33.41], [-6.69, 7.38, 31.43], [-7.6, 9.67, 29.49], [-5.22, 9.47, 28.09], [-12.54, 10.05, 43.69], [-9.77, 14.18, 42.3], [-10.69, 16.46, 40.37], [-12.44, 10.05, 38.39], [-13.4, 12.32, 37.02], [-10.62, 16.46, 34.77], [-12.41, 10.05, 33.41], [-9.6, 14.18, 31.39], [-10.54, 16.46, 29.48], [-12.34, 10.07, 28.02], [-8.82, 11.91, 43.69], [-10.18, 9.84, 42.3], [-11.1, 12.11, 40.37], [-8.71, 11.91, 38.39], [-9.67, 14.18, 37.02], [-11.03, 12.12, 34.77], [-8.68, 11.91, 33.41], [-10.03, 9.85, 31.39], [-10.94, 12.13, 29.39], [-8.55, 11.89, 28.03], [-15.86, 12.53, 43.69], [-13.08, 16.67, 42.3], [2.57, 6.53, 40.37], [-15.75, 12.53, 38.39], [-0.15, 2.4, 37.02], [2.64, 6.53, 34.77], [-15.73, 12.53, 33.41], [-12.94, 16.65, 31.4], [2.67, 6.54, 29.48], [-15.69, 12.5, 28.1], [-12.13, 14.39, 43.69], [-13.49, 12.32, 42.3], [-14.42, 14.6, 40.37], [-12.02, 14.39, 38.39], [-12.99, 16.66, 37.02], [-14.35, 14.6, 34.77], [-12.0, 14.39, 33.41], [-13.33, 12.33, 31.39], [-14.33, 14.58, 29.45], [-11.95, 14.43, 28.05], [1.12, 4.47, 43.69], [-0.24, 2.4, 42.3], [-1.16, 4.67, 40.37], [1.23, 4.46, 38.39], [0.27, 6.74, 37.02], [-1.09, 4.67, 34.77], [1.26, 4.47, 33.41], [-0.09, 2.37, 31.45], [-0.99, 4.68, 29.65], [1.28, 4.48, 28.13]], "relaxed_positions_A": [[-12.42, 16.6, 6.71], [-10.35, 15.55, 8.0], [-12.42, 13.95, 8.95], [-14.5, 10.91, 10.2], [-12.43, 12.41, 11.19], [-10.36, 13.83, 12.26], [-12.43, 16.93, 13.34], [-10.36, 15.51, 14.42], [-12.43, 14.09, 15.5], [-14.5, 10.98, 16.57], [-12.43, 12.41, 17.65], [-10.36, 13.83, 18.73], [-12.43, 16.93, 19.81], [-10.35, 15.51, 20.89], [-12.41, 13.96, 21.79], [-10.34, 17.0, 23.2], [-12.4, 12.45, 23.99], [-10.32, 13.7, 25.09], [-8.28, 10.4, 6.71], [-6.21, 9.35, 8.0], [-8.28, 7.75, 8.95], [-6.21, 10.91, 10.2], [-8.28, 6.2, 11.19], [-6.21, 7.63, 12.26], [-8.28, 10.73, 13.34], [-6.21, 9.31, 14.42], [-8.28, 7.88, 15.5], [-6.21, 10.98, 16.57], [-4.14, 12.41, 17.65], [-6.21, 7.63, 18.73], [-8.28, 10.73, 19.81], [-6.22, 9.31, 20.87], [-8.28, 7.8, 21.84], [-6.19, 10.77, 23.2], [-8.31, 6.27, 24.03], [-6.23, 7.45, 25.22], [-12.42, 10.4, 6.71], [-10.35, 9.35, 8.0], [-8.28, 13.95, 8.95], [-10.35, 10.91, 10.2], [-8.28, 12.41, 11.19], [-6.21, 13.83, 12.26], [-12.43, 10.73, 13.34], [-10.36, 9.31, 14.42], [-8.28, 14.09, 15.5], [-10.36, 10.98, 16.57], [-8.28, 12.41, 17.65], [-6.21, 13.83, 18.73], [-12.43, 10.73, 19.81], [-10.37, 9.28, 20.88], [-8.29, 13.96, 21.83], [-10.36, 10.79, 23.15], [-8.29, 12.38, 24.03], [-6.28, 13.78, 25.01], [-4.14, 10.4, 6.71], [-2.07, 9.35, 8.0], [-4.14, 7.75, 8.95], [-6.21, 4.71, 10.2], [-4.14, 6.2, 11.19], [-2.07, 7.63, 12.26], [-4.14, 10.73, 13.34], [-2.07, 9.31, 14.42], [-4.14, 7.88, 15.5], [-6.21, 4.78, 16.57], [-4.14, 6.2, 17.65], [-2.07, 7.63, 18.73], [-4.14, 10.73, 19.81], [-2.07, 9.29, 20.89], [-4.17, 7.76, 21.78], [-2.1, 10.91, 23.08], [-4.17, 6.27, 24.0], [-2.07, 7.69, 24.78], [0.0, 4.19, 6.71], [2.07, 3.15, 8.0], [0.0, 1.54, 8.95], [2.07, 4.71, 10.2], [-16.57, 12.41, 11.19], [-14.5, 13.83, 12.26], [0.0, 4.52, 13.34], [2.07, 3.1, 14.42], [0.0, 1.68, 15.5], [2.07, 4.78, 16.57], [0.0, 0.0, 17.65], [-14.5, 13.83, 18.73], [0.0, 4.52, 19.81], [-14.49, 15.49, 20.88], [-0.0, 1.6, 21.88], [2.13, 4.66, 23.08], [-16.5, 12.46, 24.08], [-14.4, 13.85, 25.0], [-4.14, 4.19, 6.71], [-2.07, 3.15, 8.0], [0.0, 7.75, 8.95], [-2.07, 4.71, 10.2], [0.0, 6.2, 11.19], [2.07, 7.63, 12.26], [-4.14, 4.52, 13.34], [-2.07, 3.1, 14.42], [0.0, 7.88, 15.5], [-2.07, 4.78, 16.57], [0.0, 6.2, 17.65], [2.07, 7.63, 18.73], [-4.14, 4.52, 19.81], [-2.07, 3.1, 20.88], [0.02, 7.76, 21.78], [-2.11, 4.54, 23.23], [-0.01, 6.2, 23.95], [2.05, 7.32, 25.19], [-2.61, 2.62, 43.71], [0.16, 6.75, 42.32], [-0.76, 9.02, 40.39], [-2.51, 2.62, 38.41], [-3.47, 4.89, 37.04], [-0.69, 9.03, 34.79], [-2.48, 2.62, 33.43], [0.34, 6.76, 31.5], [-0.59, 9.03, 29.55], [-2.37, 2.69, 28.15], [-5.93, 5.1, 43.71], [-3.15, 9.23, 42.32], [-4.07, 11.51, 40.39], [-5.82, 5.1, 38.41], [-6.79, 7.37, 37.04], [-4.0, 11.51, 34.79], [-5.8, 5.1, 33.43], [-2.99, 9.23, 31.47], [-3.86, 11.51, 29.52], [-5.65, 5.06, 28.1], [-2.2, 6.96, 43.71], [-3.56, 4.89, 42.32], [-4.49, 7.16, 40.39], [-2.09, 6.96, 38.41], [-3.06, 9.23, 37.04], [-4.42, 7.17, 34.79], [-2.07, 6.96, 33.43], [-3.41, 4.9, 31.47], [-4.32, 7.18, 29.46], [-1.89, 6.91, 28.17], [-9.24, 7.58, 43.71], [-6.46, 11.71, 42.32], [-7.39, 13.99, 40.39], [-9.13, 7.58, 38.41], [-10.1, 9.85, 37.04], [-7.32, 13.99, 34.79], [-9.11, 7.58, 33.43], [-6.28, 11.74, 31.44], [-7.22, 14.0, 29.38], [-8.91, 7.58, 28.08], [-5.51, 9.44, 43.71], [-6.88, 7.37, 42.32], [-7.8, 9.64, 40.39], [-5.41, 9.44, 38.41], [-6.37, 11.71, 37.04], [-7.73, 9.65, 34.79], [-5.38, 9.44, 33.43], [-6.7, 7.39, 31.46], [-7.59, 9.68, 29.48], [-5.22, 9.48, 28.07], [-12.56, 10.06, 43.71], [-9.78, 14.2, 42.32], [-10.7, 16.47, 40.39], [-12.45, 10.06, 38.41], [-13.41, 12.33, 37.04], [-10.63, 16.47, 34.79], [-12.42, 10.06, 33.43], [-9.61, 14.19, 31.43], [-10.53, 16.47, 29.48], [-12.34, 10.07, 28.01], [-8.83, 11.92, 43.71], [-10.19, 9.85, 42.32], [-11.11, 12.13, 40.39], [-8.72, 11.92, 38.41], [-9.69, 14.19, 37.04], [-11.05, 12.13, 34.79], [-8.7, 11.92, 33.43], [-10.03, 9.86, 31.42], [-10.94, 12.13, 29.4], [-8.56, 11.9, 28.03], [-15.87, 12.54, 43.71], [-13.09, 16.68, 42.32], [2.56, 6.54, 40.39], [-15.76, 12.54, 38.41], [-0.16, 2.41, 37.04], [2.62, 6.55, 34.79], [-15.74, 12.54, 33.43], [-12.94, 16.67, 31.43], [2.68, 6.54, 29.48], [-15.69, 12.5, 28.09], [-12.14, 14.4, 43.71], [-13.51, 12.34, 42.32], [-14.43, 14.61, 40.39], [-12.03, 14.4, 38.41], [-13.0, 16.68, 37.04], [-14.36, 14.61, 34.79], [-12.01, 14.4, 33.43], [-13.33, 12.34, 31.43], [-14.32, 14.59, 29.46], [-11.95, 14.43, 28.05], [1.11, 4.48, 43.71], [-0.25, 2.41, 42.32], [-1.17, 4.68, 40.39], [1.22, 4.48, 38.41], [0.26, 6.75, 37.04], [-1.1, 4.68, 34.79], [1.25, 4.48, 33.43], [-0.09, 2.39, 31.48], [-0.98, 4.68, 29.63], [1.29, 4.47, 28.1]], "largest_force_eV_per_A": 0.038}, "notes_on_the_results": {"warnings": ["SrSn₂As₂ has few states at its Fermi level, which its faces, strain or doping can therefore move, and it's calculated without spin–orbit coupling. On this k-mesh its slab shows a gap of 0.12 eV, within which that level is unsure, and the standard errors allow half of it."]}, "run_times": ["structure search with the learned potential PET-MAD and D3 (208 atoms): 225 s on 16 vCPUs (AMD EPYC).", "r²SCAN+rVV10 potentials and edges of a bulk crystal in our DFT code (6 atoms): 4 s on 16 vCPUs (AMD EPYC).", "HSE06 band edges of a bulk crystal in our DFT code (6 atoms): 8 s on 16 vCPUs (AMD EPYC).", "r²SCAN+rVV10 relaxation of a slab in our DFT code, 3 runs (100 to 208 atoms): 57 to 1,023 s each on 16 vCPUs (AMD EPYC).", "r²SCAN+rVV10 single point of a slab in our DFT code (208 atoms): 427 s on 60 vCPUs (Intel Xeon).", "r²SCAN+rVV10 single point of a slab in our DFT code, 2 runs (100 to 108 atoms): 149 to 174 s each on 16 vCPUs (AMD EPYC, Intel Xeon)."]}